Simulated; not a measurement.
{"material": "P6₃/mmc Tm(10-10) on P4/nmm BiOF(001)", "family": "metals on semiconductors and insulators", "design": {"substrate": "BiOF", "film": "Tm", "fit": 1}, "method": "Our DFT code. r²SCAN+rVV10 with PAW at 480 eV and a dipole correction, on two stoichiometric slabs that meet at one interface, in vacuum. A metal's slab is about 12 Å thick, and another's about 18 to 22 Å, or less in the densest crystals. The learned potential PET-MAD, with D3, thins the strained film, relaxes each slab's far face, and searches the placings of a few stored endings. It moves a magnetic metal, and some other magnets, only as a whole, and those thin as a usual metal does. For up to three pairs of endings, DFT then relaxes up to 6 Å on each side of the interface, with the rest of the film rigid, and the same atoms of each slab alone. The values are those of the pair with the highest work of separation less the cost of its two cuts, which is the potential's less what the bare slabs gain in DFT. Band edges are the unstrained bulk crystals' in HSE06, plus spin–orbit shifts from r²SCAN in VASP where an element is as heavy as Cu (in a magnet, only with Se, Br, Te or I). They are lined up by the atoms' potentials in each slab's middle, and followed to the interface along any field there. Where a metal's carriers enter r²SCAN's own bands, they are read just behind the relaxed atoms. The crystals were relaxed once beforehand in VASP's r²SCAN+rVV10, and PET-MAD ranked their faces.", "check_against_measurements": {"summary": "The barriers were compared with published measurements on 249 pairs, whatever face was measured and with a pair's two barriers related by its measured gap, and were 0.45 eV off for electrons and 0.53 for holes (root mean square), with the largest misses on wide gaps. Their differences between two substrates under one metal beat predicting none, though for electrons only narrowly without the gaps of over 5 eV, but those between two metals on one substrate didn't: they were 0.44 eV off against 0.38, though 70% of those measured at 0.2 eV or more had the right sign. The works were compared with those of 62 pairs, mostly from liquid drops on ceramics or glass and then raised by 28% (the median by which the solid metals' calculated surface energies exceed their liquids' measured surface tensions), and were 0.76 J/m² too high on average, most of all on nitrides, SiC and diamond, and their differences were worse than predicting none (1.04 against 0.54 J/m²). The dipole is unchecked. Where two metals' barriers were calculated to differ by 0.65 eV or more, the measured difference was typically a third of that, so a ranking of metals is the calculation's, and may not hold in real contacts. The 25 electron barriers that were calculated at 0.6 eV or less, with 1.5 eV or more for holes, were 0.5 eV too low on average. About a fifth of the library was added after this comparison: most of its magnets, ordered alloys and semimetals, every crystal of over 24 atoms, and those with Pr, Nd or a noble gas. Eleven electron barriers with those metals, seven of them Cr's, were then 0.77 eV off, or 0.43 without Cr on BN, which was 2.2 eV too low. Three more were stopped unfinished.", "properties": {"electron barrier": {"bar": "missed, with an error in a change of substrate of 0.63 eV, against a bar of 0.40 and 1.31 for predicting no change", "least_change_taken_as_resolved": "0.65 eV"}, "hole barrier": {"bar": "missed, with an error in a change of substrate of 0.80 eV, against a bar of 0.40 and 1.71 for predicting no change", "least_change_taken_as_resolved": "0.8 eV"}}, "failed": {"a barrier's change between two metals on one substrate": "an error of 0.44 eV, against a bar of 0.40 and 0.38 for predicting no change", "work of separation": "an error in a change of 1.04 J/m², against a bar of 0.45 and 0.54 for predicting no change"}}, "known_limit": "Against measurements of liquid metals on crystals with a gap, this method's works of separation did worse than predicting no change. They are those of ideal, clean faces, and can be many times the measured ones, above all on diamond, SiC and nitrides. Where our DFT code holds a lanthanide's 4f shell in the core, it uses pslibrary's PAW files with an added f projector. That projector was set by agreement with VASP, so a repeat in VASP isn't wholly independent.", "no_result": "In the learned potential PET-MAD the two crystals' atoms mix at once, so the search found no abrupt interface.", "run_times": ["HSE06 band edges of a bulk crystal in our DFT code (6 atoms): 6 s on 16 vCPUs (AMD EPYC).", "r²SCAN+rVV10 potentials and edges of a bulk crystal in our DFT code (6 atoms): 4 s on 16 vCPUs (AMD EPYC)."]}